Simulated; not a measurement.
{"title": "Diffusion of Ge through Ti₃SiC₂, as an interstitial", "series": ["Ge in conducting carbides, between the sites", "Guests in Ti₃SiC₂, between the sites"], "method": "Plane-wave PAW DFT in our DFT code, in a neutral periodic cell of the ideal crystal, of fixed size, at 0 K, with no zero-point energy or spin–orbit coupling. The learned potential PET-OMat-S 1.0 proposed starting structures, and gives none of the values. r²SCAN relaxed them with quicker settings: a 2×2×2 k-mesh, a smearing of 0.2 eV, coarser grids, larger cores for a host's late metals, and plane waves that fade out around 390 eV. r²SCAN's energies are single points at those structures, on a 6×6×4 mesh (interpolated from a coarser one) with that cutoff at 390 eV and a search for lower electronic and magnetic states, and are extrapolated from a smearing of 0.1 eV to none. PBEsol, RPBE and optB86b-vdW gave single points on the coarse mesh, with spin only where r²SCAN has moments and with those structures stretched to each one's own lattice, and take r²SCAN's correction for the mesh.", "search": "The potential found 29 forms and tried 129 paths between them. r²SCAN then made 18 relaxations, screened the saddles that could matter by single points, and made 37 climbing-image elastic bands, from bent starts. No saddle's vibrations were calculated. The search lets the guest push out a host atom that stays near, but adds no other defect to the ideal crystal. This is diffusion through the perfect lattice, while in a real film grain boundaries are often much faster.", "definitions": "The migration barrier is the highest saddle of the lowest path found on which the guest can travel without end, over the defect's lowest form. The highest saddle over the guest's own element is the solution energy plus the barrier. The guest comes from diamond-cubic Ge. The host's formation energy takes its carbon from diamond. A relaxation volume is by how much the defect would swell the crystal at a fixed shape (which the bulk modulus also assumes), and directions are on the conventional cell's three axes.", "known_errors": "Interstitials' barriers in compounds haven't been checked against measurements. In tests, a final mesh 1.6 times as dense moved 9 barriers by 0.01 eV on average (0.4% of their size, and 0.03 eV at most), and 21 vacancies' formation energies by 0.03 eV on average (1.4% of their size, and 0.13 eV at most). Cells of twice the size moved 14 barriers by 0.09 eV on average (3.0% of their size, and 0.39 eV at most), and 12 vacancies' formation energies by 0.07 eV on average (2.3% of their size, and 0.29 eV at most). VASP in our DFT code's place moved 7 barriers by 0.01 eV on average (0.3% of their size, and 0.02 eV at most), and 4 vacancies' formation energies by 0.01 eV on average (0.3% of their size, and 0.02 eV at most). The search can miss a lower path or form. Of 53 routes that a test searched again, twice as hard and with other potentials, 4 ended with a saddle or a resting form over 0.1 eV lower, and 2 with one that much higher, by up to 23% of the barrier. ", "host": {"name": "Ti₃SiC₂", "structure": "layered MAX phase", "space_group": "P6_3/mmc (194)", "r²SCAN lattice constants, Å": [3.067, 3.067, 17.681], "r²SCAN bulk modulus, GPa": 193, "supercell": "192 sites, at least 12.27 Å from their images", "formation energy, eV per atom": {"r²SCAN": -0.97, "PBEsol": -0.93, "RPBE": -0.86, "optB86b-vdW": -0.93}, "r²SCAN mean Bader charges, e": {"Ti": 1.62, "Si": -1.04, "C": -1.92}}, "values": {"migration barrier, eV": {"r²SCAN": 0.56, "PBEsol": 0.56, "RPBE": 0.57, "optB86b-vdW": 0.59}, "solution energy, eV": {"r²SCAN": 1.02, "PBEsol": 0.9, "RPBE": 1.07, "optB86b-vdW": 1.1}, "highest saddle over the guest's own element, eV": {"r²SCAN": 1.58, "PBEsol": 1.46, "RPBE": 1.64, "optB86b-vdW": 1.69}, "directions": "That barrier is for travel within the (0 0 1) plane or any equivalent.", "migration barrier in all three dimensions (an upper bound), eV": {"r²SCAN": 9.66, "PBEsol": 9.59, "RPBE": 9.17, "optB86b-vdW": 9.28}, "agreement": "r²SCAN, PBEsol, RPBE and optB86b-vdW put the migration barrier from 0.56 to 0.59 eV, a spread of 5% of r²SCAN's value."}, "rates": {"about": "Each is log₁₀ of a rate in s⁻¹, as ν exp(−E/kT) with that functional's energy. ν is 1.4 THz, the frequency in a sine-shaped well of the limiting hop's r²SCAN height, length and mass. That leaves out the entropy and the number of equivalent hops, which can add two or more decades, and an error of 0.1 eV is 0.75 decades at 400 °C.", "one interstitial's passages over the highest saddle": {"100 °C": {"r²SCAN": 4.5, "PBEsol": 4.5, "RPBE": 4.4, "optB86b-vdW": 4.2}, "400 °C": {"r²SCAN": 7.9, "PBEsol": 7.9, "RPBE": 7.8, "optB86b-vdW": 7.7}, "800 °C": {"r²SCAN": 9.5, "PBEsol": 9.5, "RPBE": 9.4, "optB86b-vdW": 9.4}}}, "the lowest form, in r²SCAN": {"form": "The guest is on a site of Si, 0.05 Å from its centre. Empty or shared site: Si (3.1 Å from the guest). An atom of Si (3.3 Å from the guest) lies off the sites, 2.36 Å from an atom of Si. An atom of Si (4.3 Å from the guest) lies off the sites, 2.33 Å from an atom of Si.", "guest's nearest atoms' distances, Å": {"Ti": [2.69, 2.69, 2.73, 2.73, 2.74, 2.74], "Si": [3.0, 3.03, 3.06, 3.13, 3.22, 3.29]}, "guest's Bader charge, e": -0.99, "guest's Bader volume, Å³": 21.7, "guest's moment, μB": 0.0, "relaxation volume, Å³": 10.9, "atoms around the guest (x y z from it, Å)": "Ti 0.01 -1.74 2.05; Ti 0.01 -1.74 -2.05; Ti -1.52 0.94 2.06; Ti -1.52 0.94 -2.06; Ti 1.53 0.97 2.06; Ti 1.53 0.97 -2.06; Si -3.00 0.08 0.00; Si -1.51 -2.63 0.00; Si 1.45 -2.69 0.00; Si -1.58 2.70 0.00; Si 1.28 2.95 0.00; Si 3.02 1.32 0.00"}, "the highest saddle, in r²SCAN": {"on a hop in which": "an atom of Si moves 3.15 Å, the guest moves 2.99 Å, an atom of Si moves 2.84 Å, an atom of Si moves 2.07 Å, an atom of Si moves 2.04 Å and an atom of Si moves 1.4 Å", "guest's nearest atoms' distances, Å": {"Si": [2.39, 2.42, 2.44], "Ti": [2.64, 2.64, 2.64, 2.64, 2.88, 2.88]}, "guest's Bader charge, e": -1.03, "guest's Bader volume, Å³": 18.9, "guest's moment, μB": 0.0, "relaxation volume, Å³": 12.3, "atoms around the guest (x y z from it, Å)": "Si 2.17 -1.00 0.00; Si -1.09 2.16 0.00; Si -1.67 -1.79 0.00; Ti -1.57 0.59 2.04; Ti -1.57 0.59 -2.04; Ti 1.55 0.58 2.06; Ti 1.55 0.58 -2.06; Ti 0.00 -2.05 2.02; Ti 0.00 -2.05 -2.02; C -0.01 -0.29 3.17; C -0.01 -0.29 -3.17; Si 3.11 1.58 0.00"}, "path": {"about": "Energies here are r²SCAN's with the quicker settings, over form A, which is the lowest with the final ones. These hops can be repeated without end, and each round advances the guest by 2.66 Å along [1 -1 0] on average.", "forms": {"A": {"energy, eV": 0.0, "form": "The guest is on a site of Si, 0.05 Å from its centre. Empty or shared site: Si (3.1 Å from the guest). An atom of Si (3.3 Å from the guest) lies off the sites, 2.36 Å from an atom of Si. An atom of Si (4.3 Å from the guest) lies off the sites, 2.33 Å from an atom of Si."}, "B": {"energy, eV": 0.03, "form": "The guest is on a site of Si, 0.06 Å from its centre. Empty or shared site: Si (5.4 Å from the guest). An atom of Si (4.0 Å from the guest) lies off the sites, 2.33 Å from an atom of Si. An atom of Si (6.2 Å from the guest) lies off the sites, 2.36 Å from an atom of Si."}}, "hops": [{"from": "A", "to": "B", "in which": "an atom of Si moves 1.21 Å and an atom of Si moves 1.03 Å", "top, eV": 0.05}, {"from": "B", "to": "A", "in which": "an atom of Si moves 3.15 Å, the guest moves 2.99 Å, an atom of Si moves 2.84 Å, an atom of Si moves 2.07 Å, an atom of Si moves 2.04 Å and an atom of Si moves 1.4 Å", "top, eV": 0.57}]}, "run_times": ["r²SCAN relaxation of the perfect supercell, in our DFT code (192 atoms): 189 s on 16 vCPUs (AMD EPYC).", "r²SCAN single points at the full cutoff, on the fine mesh with a search for lower electronic states, and on the coarse mesh, in our DFT code (192 atoms): 1,131 s on 32 vCPUs (AMD EPYC).", "single points in PBEsol, RPBE, optB86b-vdW, in our DFT code (192 atoms): 349 s on 8 vCPUs (AMD EPYC).", "relaxations of a reference crystal or molecule in each functional, in our DFT code, 10 runs (2 to 12 atoms): 4 to 38 s each on 8 vCPUs (AMD EPYC).", "a search for forms and paths with the learned potential PET-OMat-S 1.0, which only proposes structures, 2 runs (193 atoms): 2,583 to 3,206 s each on 8 vCPUs (AMD EPYC, Intel Xeon).", "a stretch of the search for the lowest path, which is many r²SCAN relaxations and elastic bands, in our DFT code (193 atoms): 1,954 s on one H100.", "r²SCAN single points at the full cutoff, on the fine mesh with a search for lower electronic states, and on the coarse mesh, in our DFT code, 5 runs (193 atoms): 50 to 68 s each on one H100.", "single points in PBEsol, RPBE, optB86b-vdW, in our DFT code (193 atoms): 46 s on one H100."]}